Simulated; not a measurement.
{"formula": "Y3WO6(BO3)", "space_group": "P6_3", "property": "elastic stiffness", "method": {"name": "r²SCAN, from the stresses under strains of about 1% with the atoms relaxed, at 0 K", "program": "dft", "known_error": "In our tests of r²SCAN on semiconductors and insulators without moments, the bulk modulus was typically 6% from the measured one (167 crystals), and the shear modulus 4%, mostly too high (57)."}, "notes": ["The constants are the independent ones, in Voigt's notation, with x along a and y in the plane of a and b.", "The first three moduli are a polycrystal's, as Hill's means of Reuss's and Voigt's bounds, and they give the sound speeds and the Debye temperature. The hydrostatic bulk modulus is a single crystal's, in the limit of zero pressure. The minimum conductivity is Cahill's estimate of what vibrations alone would carry in the same solid fully disordered, at high temperature, and isn't the crystal's.", "An elastically stable crystal can still have unstable vibrations.", "The values leave out spin–orbit coupling.", "The remaining notes are on the crystal's structure and ground state.", "In a wide-gap oxide of Ti, V, Nb, Ta, Mo or W, the gap in r²SCAN is typically 0 to 15% below the measured edge of absorption, by our tests."], "values": {"bulk_modulus_GPa": 126, "shear_modulus_GPa": 65.3, "young_modulus_GPa": 167, "poisson_ratio": 0.28, "elastically_stable": true, "elastic_constants_GPa": {"C11": 213, "C12": 77.6, "C13": 77.9, "C33": 244, "C44": 57.8}, "density_g_per_cm3": 6.06, "hydrostatic_bulk_modulus_GPa": 126, "bulk_modulus_bounds_GPa": [126, 126], "shear_modulus_bounds_GPa": [64.8, 65.7], "universal_anisotropy_index": 0.07, "bulk_over_shear_modulus": 1.93, "young_moduli_along_x_y_z_GPa": [173, 173, 202], "linear_compressibilities_along_x_y_z_per_TPa": [2.83, 2.83, 2.29], "longitudinal_sound_speed_km_per_s": 5.93, "transverse_sound_speed_km_per_s": 3.28, "mean_sound_speed_km_per_s": 3.66, "debye_temperature_K": 478, "minimum_lattice_thermal_conductivity_W_per_m_K": 1.3}, "structure": {"cell": {"a": 8.467, "c": 5.341}, "sites": [["Y", "6c", 0.0822, 0.3579, 0], ["W", "2b", "1/3", "2/3", 0.4587], ["B", "2a", 0, 0, 0.3329], ["O", "6c", 0.0556, 0.1819, 0.3424], ["O", "6c", 0.1331, 0.6175, 0.2252], ["O", "6c", 0.1982, 0.733, 0.6668]], "relaxed_in": "r²SCAN", "starting_structure": "a guess, made by putting other elements into another crystal's structure, and relaxing or resizing it with learned potentials"}, "ground_state": {"method": "r²SCAN", "program": "dft", "energy_above_hull_meV_per_atom": 9, "magnetic_order": "none"}, "run_times": {"this_property": ["r²SCAN relaxation in a fixed cell for the elastic constants, 5 runs (28 atoms, 96 k-points): from 17 s (3 steps) to 79 s (6 steps) on 16 vCPUs (AMD EPYC), summing to 3.9 min."]}}